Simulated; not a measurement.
{"material": "P-31m PbSb₂O₆(10-12) on Ibam SiS₂(110)", "family": "junctions of semiconductors and insulators", "design": {"substrate": "SiS2", "film": "PbSb2O6", "fit": 1}, "method": "One abrupt interface between two stoichiometric slabs in vacuum, at 0 K, with the film strained to the substrate. Indices are on the axes of each space group's standard setting. Each crystal was relaxed beforehand in r²SCAN+rVV10 in VASP. The learned potential PET-MAD ranked its faces and endings, and with D3 chose the arrangement, and but for magnetic metals and some other magnets set the film's thinning and inner displacements and each slab's far face, which DFT holds as they are. r²SCAN+rVV10 in our DFT code (PAW, 480 eV, dipole correction) relaxed up to 6 Å on each side of the interface, and the same atoms of each slab alone, for up to three pairs of endings. The values are those of the pair with the highest work of separation less the cost of its two cuts, which is the potential's less what the bare slabs gain in DFT. Band edges are those of the unstrained bulk crystals in HSE06, plus any spin–orbit shift from r²SCAN in VASP, lined up by the atoms' potentials in each slab's middle, and followed to the interface along any field there.", "check_against_measurements": {"summary": "The valence offsets were compared with published measurements on 103 pairs, whatever face was measured, and the conduction offsets on 40, many of them derived from measured gaps. They were 0.91 and 0.93 eV off (root mean square). Half of the valence offsets were within 0.38 eV, but 19 missed by over 1 eV, and the worst by 3.9 eV. Sorted afterwards, those with a face that is said to be made neutral by a partly filled plane, or with a warning of a field, did no better than predicting no change, and those with a gap of over 6 eV were about 1.2 eV off. The work and the dipole are unchecked. About a fifth of the library was added after this comparison: most of its magnets, ordered alloys and semimetals, every crystal of over 24 atoms, and those with Pr, Nd or a noble gas.", "properties": {"valence offset": {"bar": "missed, with a mean error in a change of 0.92 eV, against a bar of 0.35 and 1.76 for predicting no change", "least_change_taken_as_resolved": "0.95 eV"}, "conduction offset": {"bar": "missed, with a mean error in a change of 0.70 eV, against a bar of 0.35 and 1.42 for predicting no change", "least_change_taken_as_resolved": "0.95 eV"}}}, "known_limit": "Our DFT code often warns that a k-mesh, which is shifted off Γ, lacks the crystal's symmetry. For 107 bulk crystals with that warning, the HSE06 gaps were within 0.1 eV of VASP's. Its effect on the slabs is untested.", "warnings": ["Nothing tests how far the two crystals would react in time, or whether this interface could be grown. Other faces, endings or oxygen contents can give very different values."], "caution": "Some of these results are doubtful; see the notes after them.", "substrate": {"formula": "SiS2", "space_group": "Ibam", "lattice_lengths_A": [5.58, 9.494, 5.525], "face": "(110)", "cells_in_the_ending": 1, "outer_planes_before_relaxing": "S, S at 1.1 Å, Si₂ at 1.6 Å, S at 2.0 Å", "on_the_relaxed_bare_face": "each element's outermost atom lies at a depth of 0.0 Å for S and 1.6 Å for Si", "hse06_gap_eV": 3.88, "r2scan_rvv10_gap_without_spin_orbit_coupling_eV": 3.13, "spin_orbit_coupling_included": false, "bare_ionisation_energy_eV": 6.87, "bare_electron_affinity_eV": 2.99}, "film": {"formula": "PbSb2O6", "space_group": "P-31m", "lattice_lengths_A": [5.313, 5.313, 5.35], "face": "(10-12)", "cells_in_the_ending": 1, "outer_planes_before_relaxing": "SbO, O at 0.5 Å, PbO₂ at 1.0 Å, SbO at 1.6 Å", "on_the_relaxed_bare_face": "each element's outermost atom lies at a depth of 0.0 Å for O, 0.7 Å for Sb and 1.1 Å for Pb", "note": "The lattice lengths are the unstrained crystal's, and the bare levels the strained film's.", "hse06_gap_eV": 3.21, "r2scan_rvv10_gap_without_spin_orbit_coupling_eV": 2.53, "spin_orbit_coupling_included": true, "bare_ionisation_energy_eV": 7.32, "bare_electron_affinity_eV": 4.11}, "fit": "1 cell of PbSb₂O₆(10-12) on 2 of SiS₂(110), with [1-210] along [001], in 60.8 Å² and 120 atoms; the film is strained by +4.0% and +3.5% in the plane and −3.5% along its normal", "values": {"valence_offset_eV": 0.48, "conduction_offset_eV": -0.18, "work_of_separation_J_per_m2": 0.26, "shortest_distance_across_A": 2.86, "interface_dipole_eV": 0.94, "alignment": "straddling (type I), with the lower conduction edge in PbSb₂O₆ and the higher valence edge in PbSb₂O₆"}, "standard_errors": {}, "definitions": {"valence_offset_eV": "The film's valence edge less the substrate's.", "conduction_offset_eV": "The film's conduction edge less the substrate's.", "work_of_separation_J_per_m2": "The energy to part the interface into two relaxed slabs, with the film still strained.", "shortest_distance_across_A": "The shortest distance between an atom of the substrate and one of the film.", "interface_dipole_eV": "How far joining raises the film's levels against the substrate's, from where a common vacuum level puts them."}, "search": ["the learned potential PET-MAD, with D3's dispersion, relaxed 32 placings, and has a work of separation of 0.28 J/m² for this one", "SiS₂ ends, before relaxing and in one cell of its face, in S, S at 1.1 Å, Si₂ at 1.6 Å, S at 2.0 Å", "PbSb₂O₆ ends, before relaxing and in one cell of its face, in SbO, O at 0.5 Å, PbO₂ at 1.0 Å, SbO at 1.6 Å"], "other_endings": [], "bonding": "shortest distance across 2.86 Å (Sb–S, the film's atom first); contacts within 1.17 times their covalent radii and 0.7 Å of both atoms' shortest: none", "structure": {"cell_A": [[5.525, 0.0, 0.0], [0.0, 11.012, 0.0], [0.0, 0.0, 50.4]], "symbols": "S S Si Si S S S S Si Si S S S S Si Si S S S S Si Si S S S S Si Si S S S S Si Si S S S S Si Si S S S S Si Si S S O Sb O O Pb O O Sb O O Sb O O Pb O O Sb O O Sb O O Pb O O Sb O O Sb O O Pb O O Sb O O Sb O O Pb O O Sb O O Sb O O Pb O O Sb O O Sb O O Pb O O Sb O O Sb O O Pb O O Sb O", "substrate_atoms": 48, "positions_from_the_learned_potential_A": [[5.52, 2.63, 6.7], [2.76, 4.53, 7.93], [4.14, 2.94, 8.3], [1.38, 2.94, 8.3], [2.76, 1.35, 8.63], [5.52, 3.26, 9.89], [2.76, 5.27, 11.57], [2.76, 1.71, 12.72], [4.14, 0.15, 13.15], [1.38, 0.15, 13.15], [0.0, 4.09, 13.59], [0.0, 0.53, 14.73], [2.76, 2.45, 16.38], [-0.0, 4.39, 17.53], [1.38, 2.83, 17.96], [4.14, 2.83, 17.96], [0.0, 1.26, 18.4], [2.77, 3.2, 19.54], [3.78, 6.69, 21.83], [4.61, 1.49, 22.14], [0.47, 0.31, 23.23], [3.23, 0.32, 23.25], [1.0, 4.46, 22.21], [1.84, 1.41, 24.44], [2.76, 8.14, 6.7], [5.52, 10.03, 7.93], [1.38, 8.45, 8.3], [4.14, 8.45, 8.3], [5.52, 6.86, 8.63], [2.76, 8.77, 9.89], [-0.0, 10.78, 11.57], [-0.0, 7.22, 12.72], [1.38, 5.65, 13.15], [4.14, 5.65, 13.15], [2.76, 9.6, 13.59], [2.76, 6.04, 14.73], [-0.0, 7.95, 16.38], [2.76, 9.9, 17.53], [4.14, 8.33, 17.96], [1.38, 8.33, 17.96], [2.76, 6.77, 18.4], [5.52, 8.7, 19.54], [1.86, 10.24, 22.03], [1.02, 7.15, 24.01], [2.42, 5.74, 23.16], [5.13, 5.76, 23.18], [4.6, 10.12, 24.35], [3.77, 4.85, 24.52], [4.64, 9.95, 43.7], [4.46, 8.14, 42.96], [3.55, 6.56, 43.36], [2.51, 0.73, 42.93], [4.06, 4.27, 42.58], [0.68, 7.62, 42.58], [5.23, 1.73, 42.38], [4.16, 0.04, 42.08], [3.58, 9.12, 41.51], [2.11, 3.29, 41.54], [1.43, 1.32, 41.4], [0.36, 10.67, 41.04], [5.26, 4.72, 40.62], [1.42, 8.35, 40.52], [3.12, 0.66, 40.47], [2.55, 5.68, 40.1], [1.49, 4.01, 39.77], [0.82, 2.15, 39.66], [4.89, 7.21, 39.22], [4.23, 5.33, 39.0], [3.18, 3.63, 38.71], [2.57, 8.81, 38.35], [4.26, 1.18, 38.26], [0.42, 4.56, 38.16], [5.31, 9.77, 37.81], [4.26, 8.06, 37.51], [3.61, 6.15, 37.3], [2.14, 0.32, 36.99], [1.48, 9.42, 36.78], [0.44, 7.71, 36.47], [5.33, 1.91, 36.12], [1.49, 5.29, 36.02], [3.18, 8.68, 35.93], [2.55, 2.87, 35.58], [1.5, 1.17, 35.28], [0.85, 10.27, 35.07], [4.9, 4.43, 34.75], [4.25, 2.52, 34.54], [3.2, 0.81, 34.24], [2.57, 6.02, 33.89], [4.26, 9.41, 33.79], [0.42, 1.78, 33.7], [5.31, 6.99, 33.35], [4.26, 5.28, 33.05], [3.61, 3.37, 32.84], [2.14, 8.55, 32.52], [1.48, 6.64, 32.31], [0.44, 4.93, 32.01], [5.33, 10.14, 31.66], [1.49, 2.51, 31.56], [3.18, 5.9, 31.47], [2.57, 0.05, 31.12], [1.51, 9.37, 30.83], [0.86, 7.49, 30.61], [4.92, 1.56, 30.17], [4.26, 10.7, 30.06], [3.18, 9.02, 29.72], [2.6, 3.01, 29.36], [4.28, 6.47, 29.24], [0.47, 9.97, 29.21], [5.35, 4.05, 28.78], [4.29, 2.37, 28.43], [3.64, 0.41, 28.29], [2.17, 5.55, 28.25], [1.55, 3.65, 27.76], [0.47, 1.98, 27.43], [5.17, 7.17, 27.22], [1.74, 10.3, 27.24], [3.2, 2.95, 26.9], [2.42, 8.09, 26.64], [1.34, 6.56, 26.78], [1.07, 4.72, 26.1]], "relaxed_positions_A": [[5.52, 2.63, 6.7], [2.76, 4.53, 7.93], [4.14, 2.94, 8.3], [1.38, 2.94, 8.3], [2.76, 1.35, 8.63], [5.52, 3.26, 9.89], [2.76, 5.27, 11.57], [2.76, 1.71, 12.72], [4.14, 0.15, 13.15], [1.38, 0.15, 13.15], [0.0, 4.09, 13.59], [0.0, 0.53, 14.73], [2.76, 2.45, 16.38], [0.0, 4.39, 17.53], [1.38, 2.83, 17.96], [4.14, 2.83, 17.96], [0.0, 1.26, 18.4], [2.77, 3.2, 19.54], [3.79, 6.67, 21.82], [4.61, 1.5, 22.15], [0.47, 0.31, 23.25], [3.23, 0.32, 23.26], [1.01, 4.44, 22.24], [1.84, 1.41, 24.47], [2.76, 8.14, 6.7], [5.52, 10.03, 7.93], [1.38, 8.45, 8.3], [4.14, 8.45, 8.3], [5.52, 6.86, 8.63], [2.76, 8.77, 9.89], [0.0, 10.78, 11.57], [0.0, 7.22, 12.72], [1.38, 5.65, 13.15], [4.14, 5.65, 13.15], [2.76, 9.6, 13.59], [2.76, 6.04, 14.73], [0.0, 7.95, 16.38], [2.76, 9.9, 17.53], [4.14, 8.33, 17.96], [1.38, 8.33, 17.96], [2.76, 6.77, 18.4], [5.52, 8.71, 19.54], [1.86, 10.25, 22.04], [1.03, 7.16, 24.01], [2.43, 5.74, 23.17], [5.14, 5.75, 23.19], [4.61, 10.12, 24.36], [3.78, 4.85, 24.54], [4.62, 9.93, 43.66], [4.45, 8.13, 42.92], [3.54, 6.55, 43.32], [2.5, 0.72, 42.89], [4.04, 4.25, 42.54], [0.66, 7.6, 42.53], [5.22, 1.72, 42.34], [4.15, 0.02, 42.04], [3.57, 9.11, 41.47], [2.1, 3.28, 41.5], [1.42, 1.31, 41.36], [0.34, 10.65, 41.0], [5.24, 4.7, 40.58], [1.4, 8.33, 40.48], [3.1, 0.65, 40.43], [2.54, 5.67, 40.06], [1.47, 4.0, 39.73], [0.8, 2.13, 39.62], [4.87, 7.2, 39.18], [4.21, 5.32, 38.96], [3.16, 3.62, 38.67], [2.55, 8.79, 38.31], [4.24, 1.16, 38.21], [0.4, 4.55, 38.12], [5.29, 9.76, 37.77], [4.25, 8.05, 37.47], [3.6, 6.14, 37.26], [2.12, 0.31, 36.95], [1.47, 9.41, 36.73], [0.42, 7.7, 36.43], [5.32, 1.9, 36.08], [1.48, 5.28, 35.98], [3.16, 8.67, 35.89], [2.53, 2.86, 35.54], [1.48, 1.16, 35.24], [0.84, 10.25, 35.03], [4.88, 4.42, 34.71], [4.23, 2.51, 34.5], [3.18, 0.8, 34.2], [2.55, 6.01, 33.85], [4.24, 9.39, 33.75], [0.4, 1.77, 33.66], [5.29, 6.98, 33.31], [4.25, 5.27, 33.01], [3.6, 3.36, 32.8], [2.12, 8.54, 32.48], [1.47, 6.62, 32.27], [0.42, 4.92, 31.97], [5.32, 10.13, 31.62], [1.48, 2.5, 31.52], [3.16, 5.88, 31.43], [2.56, 0.05, 31.09], [1.5, 9.37, 30.8], [0.85, 7.49, 30.57], [4.92, 1.55, 30.17], [4.25, 10.7, 30.03], [3.16, 9.04, 29.67], [2.6, 3.01, 29.37], [4.29, 6.47, 29.24], [0.46, 9.96, 29.19], [5.35, 4.06, 28.78], [4.3, 2.38, 28.44], [3.64, 0.42, 28.27], [2.16, 5.55, 28.27], [1.55, 3.65, 27.77], [0.47, 1.99, 27.43], [5.15, 7.14, 27.21], [1.76, 10.3, 27.26], [3.2, 2.96, 26.91], [2.39, 8.09, 26.66], [1.33, 6.56, 26.79], [1.09, 4.72, 26.11]], "largest_force_eV_per_A": 0.036}, "notes_on_the_results": {"warnings": ["The joined cell has rearranged, moving an atom of S in SiS₂ by 2.4 Å, and another search could end elsewhere."]}, "run_times": ["structure search with the learned potential PET-MAD and D3 (120 atoms): 595 s on 16 vCPUs (AMD EPYC).", "r²SCAN+rVV10 potentials and edges of a bulk crystal in our DFT code, 2 runs (6 to 9 atoms): 4 to 5 s each on 16 vCPUs (AMD EPYC).", "HSE06 band edges of a bulk crystal in our DFT code, 2 runs (6 to 9 atoms): 7 to 10 s each on 16 vCPUs (AMD EPYC).", "r²SCAN+rVV10 relaxation of a slab in our DFT code, 3 runs (48 to 120 atoms): 55 to 212 s each on 16 vCPUs (Intel Xeon).", "r²SCAN+rVV10 single point of a slab in our DFT code, 3 runs (48 to 120 atoms): 34 to 112 s each on 16 vCPUs (Intel Xeon)."]}